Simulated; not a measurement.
{"material": "F-43m InSb(110) on Amm2 BaTiO₃(010)", "family": "junctions of semiconductors and insulators", "design": {"substrate": "BaTiO3 Amm2", "film": "InSb", "fit": 1}, "method": "One abrupt interface between two stoichiometric slabs in vacuum, at 0 K, with the film strained to the substrate. Indices are on the axes of each space group's standard setting. Each crystal was relaxed beforehand in r²SCAN+rVV10 in VASP. The learned potential PET-MAD ranked its faces and endings, and with D3 chose the arrangement, and but for magnetic metals and some other magnets set the film's thinning and inner displacements and each slab's far face, which DFT holds as they are. r²SCAN+rVV10 in our DFT code (PAW, 480 eV, dipole correction) relaxed up to 6 Å on each side of the interface, and the same atoms of each slab alone, for up to three pairs of endings. The values are those of the pair with the highest work of separation less the cost of its two cuts, which is the potential's less what the bare slabs gain in DFT. Band edges are those of the unstrained bulk crystals in HSE06, plus any spin–orbit shift from r²SCAN in VASP, lined up by the atoms' potentials in each slab's middle, and followed to the interface along any field there.", "check_against_measurements": {"summary": "The valence offsets were compared with published measurements on 103 pairs, whatever face was measured, and the conduction offsets on 40, many of them derived from measured gaps. They were 0.91 and 0.93 eV off (root mean square). Half of the valence offsets were within 0.38 eV, but 19 missed by over 1 eV, and the worst by 3.9 eV. Sorted afterwards, those with a face that is said to be made neutral by a partly filled plane, or with a warning of a field, did no better than predicting no change, and those with a gap of over 6 eV were about 1.2 eV off. The work and the dipole are unchecked. About a fifth of the library was added after this comparison: most of its magnets, ordered alloys and semimetals, every crystal of over 24 atoms, and those with Pr, Nd or a noble gas.", "properties": {"valence offset": {"bar": "missed, with a mean error in a change of 0.92 eV, against a bar of 0.35 and 1.76 for predicting no change", "least_change_taken_as_resolved": "0.95 eV"}, "conduction offset": {"bar": "missed, with a mean error in a change of 0.70 eV, against a bar of 0.35 and 1.42 for predicting no change", "least_change_taken_as_resolved": "0.95 eV"}}}, "known_limit": "Our DFT code often warns that a k-mesh, which is shifted off Γ, lacks the crystal's symmetry. For 107 bulk crystals with that warning, the HSE06 gaps were within 0.1 eV of VASP's. Its effect on the slabs is untested.", "warnings": ["Nothing tests how far the two crystals would react in time, or whether this interface could be grown. Other faces, endings or oxygen contents can give very different values."], "caution": "Some of these results are doubtful; see the notes after them.", "substrate": {"formula": "BaTiO3", "space_group": "Amm2", "lattice_lengths_A": [3.972, 5.668, 5.683], "face": "(010)", "cells_in_the_ending": 1, "outer_planes_before_relaxing": "O, BaTiO at 1.4 Å, O₂ at 2.8 Å (the cut goes through a plane of O₂, and leaves it partly filled, with O)", "on_the_relaxed_bare_face": "each element's outermost atom lies at a depth of 0.0 Å for O, 1.1 Å for Ba and 1.2 Å for Ti", "hse06_gap_eV": 3.52, "r2scan_rvv10_gap_without_spin_orbit_coupling_eV": 2.44, "spin_orbit_coupling_included": true, "bare_ionisation_energy_eV": 6.99, "bare_electron_affinity_eV": 3.48}, "film": {"formula": "InSb", "space_group": "F-43m", "lattice_lengths_A": [6.528, 6.528, 6.528], "face": "(110)", "cells_in_the_ending": 1, "outer_planes_before_relaxing": "InSb, InSb at 2.3 Å", "on_the_relaxed_bare_face": "each element's outermost atom lies at a depth of 0.0 Å for Sb and 0.8 Å for In", "note": "The lattice lengths are the unstrained crystal's, and the bare levels the strained film's.", "hse06_gap_eV": 0.09, "r2scan_rvv10_gap_without_spin_orbit_coupling_eV": 0.09, "spin_orbit_coupling_included": true, "bare_ionisation_energy_eV": 4.59, "bare_electron_affinity_eV": 4.5}, "fit": "3 cells of InSb(110) on 4 of BaTiO₃(010), with [1-1-2] along [100], in 90.3 Å² and 200 atoms; the film is strained by +0.5% and −0.6% in the plane and +0.1% along its normal", "values": {"valence_offset_eV": 3.06, "conduction_offset_eV": -0.37, "work_of_separation_J_per_m2": 0.6, "shortest_distance_across_A": 2.14, "interface_dipole_eV": 0.65, "alignment": "straddling (type I), with the lower conduction edge in InSb and the higher valence edge in InSb"}, "standard_errors": {}, "definitions": {"valence_offset_eV": "The film's valence edge less the substrate's.", "conduction_offset_eV": "The film's conduction edge less the substrate's.", "work_of_separation_J_per_m2": "The energy to part the interface into two relaxed slabs, with the film still strained.", "shortest_distance_across_A": "The shortest distance between an atom of the substrate and one of the film.", "interface_dipole_eV": "How far joining raises the film's levels against the substrate's, from where a common vacuum level puts them."}, "search": ["the learned potential PET-MAD, with D3's dispersion, relaxed 32 placings, and has a work of separation of 0.63 J/m² for this one", "BaTiO₃ ends, before relaxing and in one cell of its face, in O, BaTiO at 1.4 Å, O₂ at 2.8 Å (the cut goes through a plane of O₂, and leaves it partly filled, with O)", "InSb ends, before relaxing and in one cell of its face, in InSb, InSb at 2.3 Å"], "other_endings": [], "bonding": "shortest distance across 2.14 Å (In–O, the film's atom first); contacts within 1.17 times their covalent radii and 0.7 Å of both atoms' shortest: In–O 2.2 per nm² at 2.14–2.17 Å, Sb–Ba 4.4 per nm² at 3.53–4.00 Å, In–Ba 1.1 per nm² at 4.01 Å", "structure": {"cell_A": [[7.943, 0.0, 0.0], [0.0, 11.367, 0.0], [0.0, 0.0, 56.0]], "symbols": "O Ba Ti O O O Ba Ti O O O Ba Ti O O O Ba Ti O O O Ba Ti O O O Ba Ti O O O Ba Ti O O O Ba Ti O O O Ba Ti O O O Ba Ti O O O Ba Ti O O O Ba Ti O O O Ba Ti O O O Ba Ti O O O Ba Ti O O O Ba Ti O O O Ba Ti O O O Ba Ti O O O Ba Ti O O O Ba Ti O O O Ba Ti O O O Ba Ti O O O Ba Ti O O O Ba Ti O O O Ba Ti O O O Ba Ti O O O Ba Ti O O O Ba Ti O O In Sb In Sb In Sb In Sb In Sb In Sb In Sb In Sb In Sb In Sb In Sb In Sb In Sb In Sb In Sb In Sb In Sb In Sb In Sb In Sb In Sb In Sb In Sb In Sb In Sb In Sb In Sb In Sb In Sb In Sb", "substrate_atoms": 140, "positions_from_the_learned_potential_A": [[1.98, 1.42, 6.84], [0.0, 0.01, 7.9], [2.0, 2.63, 8.08], [7.94, 3.01, 7.99], [1.99, 1.51, 9.5], [1.98, 4.43, 9.38], [0.0, 2.85, 10.88], [1.99, 5.6, 10.83], [7.94, 0.06, 10.83], [1.99, 4.35, 12.24], [1.99, 1.51, 12.29], [0.0, 0.01, 13.68], [1.99, 2.78, 13.68], [0.0, 2.92, 13.68], [1.99, 1.51, 15.08], [1.99, 4.35, 15.12], [0.0, 2.85, 16.52], [1.99, 5.62, 16.52], [0.0, 0.08, 16.52], [1.99, 4.35, 17.91], [1.99, 1.51, 17.96], [0.0, 0.01, 19.35], [1.99, 2.78, 19.35], [0.0, 2.92, 19.35], [1.98, 1.53, 20.75], [1.98, 4.36, 20.84], [0.02, 2.89, 22.13], [2.05, 5.69, 22.18], [7.88, 0.1, 22.25], [1.96, 4.44, 23.67], [1.97, 1.55, 23.56], [7.94, 0.07, 25.19], [2.02, 2.78, 24.85], [7.85, 3.03, 24.96], [1.82, 1.69, 26.28], [1.98, 7.1, 6.84], [0.0, 5.69, 7.9], [2.0, 8.31, 8.08], [7.94, 8.7, 7.99], [1.99, 7.2, 9.5], [1.98, 10.12, 9.38], [0.0, 8.54, 10.88], [1.99, 11.28, 10.83], [7.94, 5.75, 10.83], [1.99, 10.04, 12.24], [1.99, 7.2, 12.29], [0.0, 5.69, 13.68], [1.99, 8.47, 13.68], [0.0, 8.6, 13.68], [1.99, 7.2, 15.08], [1.99, 10.04, 15.12], [0.0, 8.53, 16.52], [1.99, 11.31, 16.52], [0.0, 5.76, 16.52], [1.99, 10.04, 17.91], [1.99, 7.2, 17.96], [0.0, 5.69, 19.35], [1.99, 8.47, 19.35], [0.0, 8.6, 19.35], [1.98, 7.18, 20.75], [1.98, 10.03, 20.86], [0.04, 8.56, 22.18], [2.06, 11.3, 22.25], [7.89, 5.76, 22.2], [1.98, 10.17, 23.71], [1.99, 7.22, 23.51], [0.05, 5.75, 24.93], [2.04, 8.32, 25.07], [7.94, 8.57, 24.97], [2.02, 6.98, 26.17], [5.96, 1.42, 6.84], [3.97, 0.01, 7.9], [5.97, 2.63, 8.08], [3.97, 3.01, 7.99], [5.96, 1.51, 9.5], [5.95, 4.43, 9.38], [3.97, 2.85, 10.88], [5.96, 5.6, 10.83], [3.97, 0.06, 10.83], [5.96, 4.35, 12.24], [5.96, 1.51, 12.29], [3.97, 0.01, 13.68], [5.96, 2.78, 13.68], [3.97, 2.92, 13.68], [5.96, 1.51, 15.08], [5.96, 4.35, 15.12], [3.97, 2.85, 16.52], [5.96, 5.62, 16.52], [3.97, 0.08, 16.52], [5.96, 4.35, 17.91], [5.96, 1.51, 17.96], [3.97, 0.01, 19.35], [5.96, 2.78, 19.35], [3.97, 2.92, 19.35], [5.95, 1.5, 20.8], [5.95, 4.35, 20.85], [3.97, 2.88, 22.14], [6.0, 5.69, 22.19], [3.96, 0.08, 22.24], [5.9, 4.36, 23.67], [5.9, 1.46, 23.73], [3.99, 0.01, 25.29], [5.99, 2.83, 24.88], [3.87, 3.07, 25.0], [5.74, 1.98, 26.57], [5.96, 7.1, 6.84], [3.97, 5.69, 7.9], [5.97, 8.31, 8.08], [3.97, 8.7, 7.99], [5.96, 7.2, 9.5], [5.95, 10.12, 9.38], [3.97, 8.54, 10.88], [5.96, 11.28, 10.83], [3.97, 5.75, 10.83], [5.96, 10.04, 12.24], [5.96, 7.2, 12.29], [3.97, 5.69, 13.68], [5.96, 8.47, 13.68], [3.97, 8.6, 13.68], [5.96, 7.2, 15.08], [5.96, 10.04, 15.12], [3.97, 8.53, 16.52], [5.96, 11.31, 16.52], [3.97, 5.76, 16.52], [5.96, 10.04, 17.91], [5.96, 7.2, 17.96], [3.97, 5.69, 19.35], [5.96, 8.47, 19.35], [3.97, 8.6, 19.35], [5.95, 7.2, 20.8], [5.96, 10.05, 20.83], [3.97, 8.56, 22.19], [6.01, 0.01, 22.11], [3.95, 5.76, 22.22], [5.95, 10.04, 23.62], [5.94, 7.12, 23.75], [4.02, 5.77, 25.04], [6.02, 8.74, 24.89], [3.96, 8.59, 25.0], [6.01, 9.82, 26.41], [0.75, 5.04, 48.35], [0.55, 2.37, 49.16], [4.3, 5.36, 46.66], [6.96, 6.31, 46.57], [0.37, 5.33, 44.29], [0.38, 2.5, 44.29], [4.34, 5.33, 41.98], [7.0, 6.29, 41.98], [0.37, 5.33, 39.67], [0.38, 2.5, 39.67], [4.34, 5.33, 37.35], [7.0, 6.29, 37.35], [0.37, 5.33, 35.04], [0.38, 2.5, 35.04], [4.34, 5.33, 32.73], [7.0, 6.29, 32.73], [0.19, 5.35, 30.34], [0.52, 2.53, 30.37], [4.49, 5.2, 28.82], [6.83, 6.31, 28.0], [3.4, 8.83, 48.35], [3.19, 6.16, 49.16], [6.95, 9.15, 46.66], [1.66, 10.1, 46.57], [3.02, 9.12, 44.29], [3.03, 6.29, 44.29], [6.99, 9.12, 41.98], [1.7, 10.08, 41.98], [3.02, 9.12, 39.67], [3.03, 6.29, 39.67], [6.99, 9.12, 37.35], [1.7, 10.08, 37.35], [3.02, 9.12, 35.04], [3.03, 6.29, 35.04], [6.99, 9.12, 32.73], [1.7, 10.08, 32.73], [2.97, 9.19, 30.37], [2.8, 6.37, 30.59], [6.98, 9.14, 28.19], [1.8, 9.85, 27.87], [6.05, 1.25, 48.35], [5.84, 9.95, 49.16], [1.65, 1.57, 46.66], [4.31, 2.52, 46.57], [5.67, 1.54, 44.29], [5.67, 10.08, 44.29], [1.7, 1.54, 41.98], [4.35, 2.5, 41.98], [5.67, 1.54, 39.67], [5.67, 10.08, 39.67], [1.7, 1.54, 37.35], [4.35, 2.5, 37.35], [5.67, 1.54, 35.04], [5.67, 10.08, 35.04], [1.7, 1.54, 32.73], [4.35, 2.5, 32.73], [5.85, 1.5, 30.54], [5.64, 10.08, 30.45], [1.98, 1.25, 28.33], [4.61, 2.45, 28.18]], "relaxed_positions_A": [[1.98, 1.42, 6.84], [0.0, 0.01, 7.9], [2.0, 2.63, 8.08], [7.94, 3.01, 7.99], [1.99, 1.51, 9.5], [1.98, 4.43, 9.38], [0.0, 2.85, 10.88], [1.99, 5.6, 10.83], [7.94, 0.06, 10.83], [1.99, 4.35, 12.24], [1.99, 1.51, 12.29], [0.0, 0.01, 13.68], [1.99, 2.78, 13.68], [0.0, 2.92, 13.68], [1.99, 1.51, 15.08], [1.99, 4.35, 15.12], [0.0, 2.85, 16.52], [1.99, 5.62, 16.52], [0.0, 0.08, 16.52], [1.99, 4.35, 17.91], [1.99, 1.51, 17.96], [0.0, 0.01, 19.35], [1.99, 2.78, 19.35], [0.0, 2.92, 19.35], [1.98, 1.53, 20.72], [1.98, 4.35, 20.82], [0.01, 2.87, 22.14], [2.05, 5.65, 22.2], [7.89, 0.04, 22.2], [1.99, 4.42, 23.69], [1.94, 1.48, 23.54], [7.96, -0.0, 25.18], [2.01, 2.72, 24.83], [7.88, 3.04, 24.89], [1.8, 1.7, 26.29], [1.98, 7.1, 6.84], [0.0, 5.69, 7.9], [2.0, 8.31, 8.08], [7.94, 8.7, 7.99], [1.99, 7.2, 9.5], [1.98, 10.12, 9.38], [0.0, 8.54, 10.88], [1.99, 11.28, 10.83], [7.94, 5.75, 10.83], [1.99, 10.04, 12.24], [1.99, 7.2, 12.29], [0.0, 5.69, 13.68], [1.99, 8.47, 13.68], [0.0, 8.6, 13.68], [1.99, 7.2, 15.08], [1.99, 10.04, 15.12], [0.0, 8.53, 16.52], [1.99, 11.31, 16.52], [0.0, 5.76, 16.52], [1.99, 10.04, 17.91], [1.99, 7.2, 17.96], [0.0, 5.69, 19.35], [1.99, 8.47, 19.35], [0.0, 8.6, 19.35], [1.98, 7.18, 20.73], [1.98, 10.01, 20.82], [0.02, 8.53, 22.18], [2.08, 11.26, 22.25], [7.91, 5.75, 22.21], [2.01, 10.1, 23.66], [1.99, 7.18, 23.52], [0.0, 5.7, 25.01], [2.0, 8.26, 25.05], [7.97, 8.55, 24.98], [2.02, 6.94, 26.18], [5.96, 1.42, 6.84], [3.97, 0.01, 7.9], [5.97, 2.63, 8.08], [3.97, 3.01, 7.99], [5.96, 1.51, 9.5], [5.95, 4.43, 9.38], [3.97, 2.85, 10.88], [5.96, 5.6, 10.83], [3.97, 0.06, 10.83], [5.96, 4.35, 12.24], [5.96, 1.51, 12.29], [3.97, 0.01, 13.68], [5.96, 2.78, 13.68], [3.97, 2.92, 13.68], [5.96, 1.51, 15.08], [5.96, 4.35, 15.12], [3.97, 2.85, 16.52], [5.96, 5.62, 16.52], [3.97, 0.08, 16.52], [5.96, 4.35, 17.91], [5.96, 1.51, 17.96], [3.97, 0.01, 19.35], [5.96, 2.78, 19.35], [3.97, 2.92, 19.35], [5.96, 1.48, 20.73], [5.95, 4.34, 20.81], [3.98, 2.86, 22.15], [6.0, 5.63, 22.24], [3.95, 0.06, 22.19], [5.9, 4.39, 23.6], [5.95, 1.49, 23.48], [3.97, -0.03, 25.44], [5.99, 2.62, 24.91], [3.92, 2.93, 24.92], [6.01, 1.4, 26.14], [5.96, 7.1, 6.84], [3.97, 5.69, 7.9], [5.97, 8.31, 8.08], [3.97, 8.7, 7.99], [5.96, 7.2, 9.5], [5.95, 10.12, 9.38], [3.97, 8.54, 10.88], [5.96, 11.28, 10.83], [3.97, 5.75, 10.83], [5.96, 10.04, 12.24], [5.96, 7.2, 12.29], [3.97, 5.69, 13.68], [5.96, 8.47, 13.68], [3.97, 8.6, 13.68], [5.96, 7.2, 15.08], [5.96, 10.04, 15.12], [3.97, 8.53, 16.52], [5.96, 11.31, 16.52], [3.97, 5.76, 16.52], [5.96, 10.04, 17.91], [5.96, 7.2, 17.96], [3.97, 5.69, 19.35], [5.96, 8.47, 19.35], [3.97, 8.6, 19.35], [5.95, 7.22, 20.76], [5.95, 10.03, 20.8], [3.98, 8.53, 22.19], [6.02, -0.0, 22.13], [3.94, 5.76, 22.19], [5.93, 10.03, 23.63], [5.95, 7.11, 23.76], [4.03, 5.69, 25.09], [5.96, 8.71, 24.9], [3.96, 8.55, 25.01], [5.98, 9.74, 26.42], [0.39, 5.36, 48.49], [0.18, 2.68, 49.31], [3.93, 5.68, 46.8], [6.59, 6.63, 46.71], [0.01, 5.65, 44.43], [0.01, 2.82, 44.43], [3.98, 5.65, 42.12], [6.63, 6.61, 42.12], [0.01, 5.65, 39.81], [0.01, 2.82, 39.81], [3.98, 5.65, 37.5], [6.63, 6.61, 37.5], [0.01, 5.65, 35.19], [0.01, 2.82, 35.19], [3.98, 5.65, 32.88], [6.63, 6.61, 32.88], [-0.16, 5.56, 30.49], [0.13, 2.74, 30.47], [4.07, 5.53, 29.1], [6.49, 6.52, 28.14], [3.04, 9.15, 48.49], [2.83, 6.47, 49.31], [6.58, 9.46, 46.8], [1.3, 10.42, 46.71], [2.65, 9.44, 44.43], [2.66, 6.61, 44.43], [6.62, 9.44, 42.12], [1.34, 10.39, 42.12], [2.65, 9.44, 39.81], [2.66, 6.61, 39.81], [6.62, 9.44, 37.5], [1.34, 10.39, 37.5], [2.65, 9.44, 35.19], [2.66, 6.61, 35.19], [6.62, 9.44, 32.88], [1.34, 10.39, 32.88], [2.71, 9.53, 30.57], [2.38, 6.75, 30.83], [6.8, 9.31, 28.35], [1.6, 10.1, 28.07], [5.68, 1.57, 48.49], [5.48, 10.26, 49.31], [1.28, 1.89, 46.8], [3.94, 2.84, 46.71], [5.3, 1.86, 44.43], [5.31, 10.39, 44.43], [1.33, 1.86, 42.12], [3.98, 2.82, 42.12], [5.3, 1.86, 39.81], [5.31, 10.39, 39.81], [1.33, 1.86, 37.5], [3.98, 2.82, 37.5], [5.3, 1.86, 35.19], [5.31, 10.39, 35.19], [1.33, 1.86, 32.88], [3.98, 2.82, 32.88], [5.37, 1.93, 30.59], [5.37, 10.45, 30.53], [1.84, 1.57, 28.46], [4.3, 2.94, 28.21]], "largest_force_eV_per_A": 0.036}, "notes_on_the_results": {"warnings": ["BaTiO₃'s bare levels, and so the dipole, are those of its partly filled plane, and may be far from a real surface's. So may the line-up, where the crystals hardly bond.", "r²SCAN inverts InSb's bands, at least with spin–orbit coupling, so its shifts are those of its p and s levels at Γ, which were told apart once beforehand. Its edges are less sure for that.", "The joined cell has rearranged, moving an atom of O in BaTiO₃ by 2.5 Å, and another search could end elsewhere."]}, "run_times": ["structure search with the learned potential PET-MAD and D3 (200 atoms): 588 s on 16 vCPUs (AMD EPYC).", "r²SCAN+rVV10 potentials and edges of a bulk crystal in our DFT code, 2 runs (2 to 5 atoms): 5 to 17 s each on 16 vCPUs (AMD EPYC, Intel Xeon).", "HSE06 band edges of a bulk crystal in our DFT code, 2 runs (2 to 5 atoms): 6 to 19 s each on 16 vCPUs (AMD EPYC, Intel Xeon).", "r²SCAN+rVV10 relaxation of a slab in our DFT code, 3 runs (60 to 200 atoms): 88 to 3,127 s each on 16 vCPUs (AMD EPYC, Intel Xeon).", "r²SCAN+rVV10 single point of a slab in our DFT code, 3 runs (60 to 200 atoms): 35 to 339 s each on 16 vCPUs (AMD EPYC)."]}